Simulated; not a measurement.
{"formula": "FrAgF5", "space_group": "Immm", "property": "altermagnetism and spin splitting", "method": {"name": "r²SCAN", "program": "dft", "known_error": "Its classing of a given order agreed with a second analysis for all 137 antiferromagnets in our tests, so it is as sure as the calculated order and structure."}, "notes": ["These values belong to the calculated collinear order, which may well not be the real one, and another order would have others.", "The values leave out spin–orbit coupling.", "The remaining notes are on the crystal's structure and ground state.", "Nearly all the compounds of Fr from which the hull is built are copies of like elements' compounds, so a missing competing phase is likelier than usual.", "r²SCAN can choose the wrong magnetic order, or give one to a crystal that really has none."], "caution": "The crystal's structure or ground state is in some doubt; see the notes after the results.", "values": {"is_altermagnet": false, "largest_spin_moment_within_a_sphere_μB": 0.11}, "structure": {"cell": {"a": 4.214, "b": 7.031, "c": 8.777}, "sites": [["Fr", "2a", 0, 0, 0], ["Ag", "2c", 0.5, 0.5, 0], ["F", "2d", 0.5, 0, 0.5], ["F", "8l", 0, 0.1947, 0.3485]], "relaxed_in": "r²SCAN", "starting_structure": "a guess, made by putting other elements into another crystal's structure, with its cell estimated from like compounds, by learned potentials and a fit to DFT's volumes"}, "ground_state": {"method": "r²SCAN", "program": "dft", "energy_above_hull_meV_per_atom": 1, "magnetic_order": "antiferromagnetic"}, "notes_on_the_results": {"notes": ["In the calculated order, spins are opposed in all of the Ag–Ag pairs at 4.21 Å and in half at 6.00 Å. The real crystal's pattern can be another.", "It isn't an altermagnet, since a translation takes one spin's atoms to the other's, which makes the two spins' bands the same at every k-point. None of the orders that were searched is one.", "The remaining notes are on the crystal's structure and ground state.", "The crystal's relaxation began in space group C2/m with 7 atoms in the primitive cell, and ended within 0.03 Å of the higher symmetry of space group Immm.", "In r²SCAN, a gap as narrow as this crystal's is often half the real one, or less."]}}